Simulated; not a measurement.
{"formula": "GeNb2O6", "space_group": "Cc", "property": "orbital make-up of the electronic states", "method": {"name": "r²SCAN, with Löwdin's projections of the states", "program": "our DFT code", "known_error": "In our tests on 61 crystals, our DFT code and VASP agreed within 0.05 eV on a centre and 1 point on a share nine times in ten, but another choice of orbitals often changes a share by 10 to 60% of itself, and typically moves a centre by 0.1 eV, or by 0.3 for an early metal's d and 0.7 for a metal's p."}, "notes": ["Our DFT code projects the states on free atoms' orbitals, made orthogonal by Löwdin's method, and our own script averages over energy, so counts and shares are approximate.", "A shell's centre is the mean energy of the middle 80% of its filled states, over all its element's atoms, and its marks are the means around their 10% and 90% points. Its count includes its share of the bonds, so a formally empty shell has one too.", "What a shell has below the lowest energy that is counted, as in the 2s bands of N, O and F, is left out, so its count can be short.", "Energies are from the valence-band top, and states are counted down to −12 eV, or −17 for Ge 4s. A shell may have gaps between its marks, so its centre is a mean and needn't be a level. Weight in a distant band can pull a mark far out, and the centre too.", "The shares of the highest filled and the lowest empty state are means over any states that are degenerate with them. Those within 0.3 eV can differ, since a flatter band nearby can outweigh that state.", "The rest of the states lies in shells that aren't named, such as most elements' outer s, or in no orbital, as between the atoms. Most metals' empty p shells aren't projected on, so their neighbours' counts and shares take in part of that weight.", "The remaining notes are on the crystal's structure and ground state.", "The gap in r²SCAN is typically 20 to 30% too narrow, by our tests."], "structure": {"cell": {"a": 16.863, "b": 4.877, "c": 5.574, "beta": 90}, "sites": [["Ge", "4a", 0, 0.1894, 0], ["Nb", "4a", 0.1627, 0.2457, 0.3804], ["Nb", "4a", 0.3255, 0.2567, 0.0233], ["O", "4a", 0.0599, 0.0771, 0.2945], ["O", "4a", 0.1321, 0.4588, 0.6308], ["O", "4a", 0.2084, 0.0611, 0.0457], ["O", "4a", 0.2714, 0.4372, 0.3423], ["O", "4a", 0.3483, 0.0415, 0.7599], ["O", "4a", 0.4214, 0.4251, 0.0756]], "relaxed_in": "r²SCAN", "starting_structure": "a guess, made by putting other elements into another crystal's structure, and relaxing or resizing it with learned potentials"}, "values": {"filled_shells": {"Ge 4s": {"electrons_per_atom": 1.6, "centre_eV": -4.22, "lower_mark_eV": -8.3, "upper_mark_eV": -0.2}, "Ge 4p": {"electrons_per_atom": 1.2, "centre_eV": -3.17, "lower_mark_eV": -5.9, "upper_mark_eV": -0.3}, "Nb 4d": {"electrons_per_atom": 2.5, "centre_eV": -4.77, "lower_mark_eV": -6.3, "upper_mark_eV": -2.6}, "O 2p": {"electrons_per_atom": 4.8, "centre_eV": -3.61, "lower_mark_eV": -6.1, "upper_mark_eV": -1.8}}, "shares_within_0.3_eV_of_the_valence_band_top_percent": {"O 2p": 37, "Ge 4s": 32, "Ge 4p": 20, "Nb 4d": 8, "the rest": 2}, "shares_within_0.3_eV_of_the_conduction_band_bottom_percent": {"Nb 4d": 81, "O 2p": 13, "Ge 4p": 3, "the rest": 3}, "shares_of_the_highest_filled_state_percent": {"O 2p": 36, "Ge 4s": 36, "Ge 4p": 20, "Nb 4d": 7, "the rest": 2}, "shares_of_the_lowest_empty_state_percent": {"Nb 4d": 84, "O 2p": 12, "Ge 4p": 2, "the rest": 3}}, "ground_state": {"method": "r²SCAN", "program": "our DFT code", "energy_above_hull_meV_per_atom": 17, "magnetic_order": "none"}, "run_times": {"this_property": ["Our DFT code, r²SCAN single point with density of states (18 atoms, 180 k-points, 1,440-point k-mesh for the density of states): 2.8 min on 16 vCPUs (Intel Xeon)."]}}